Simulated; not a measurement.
{"material": "P6₃/mmc Ti₂GaC(0001) on P4₂/nmc Zn₃P₂(100)", "family": "metals on semiconductors and insulators", "design": {"substrate": "Zn3P2", "film": "Ti2GaC", "fit": 1}, "method": "One abrupt interface between two stoichiometric slabs in vacuum, at 0 K, with the film strained to the substrate. Indices are on the axes of each space group's standard setting. Each crystal was relaxed beforehand in r²SCAN+rVV10 in VASP. The learned potential PET-MAD ranked its faces and endings, and with D3 chose the arrangement, and but for magnetic metals and some other magnets set the film's thinning and inner displacements and each slab's far face, which DFT holds as they are. r²SCAN+rVV10 in our DFT code (PAW, 480 eV, dipole correction) relaxed up to 6 Å on each side of the interface, and the same atoms of each slab alone, for up to three pairs of endings. The values are those of the pair with the highest work of separation less the cost of its two cuts, which is the potential's less what the bare slabs gain in DFT. Band edges are those of the unstrained bulk crystals in HSE06, plus any spin–orbit shift from r²SCAN in VASP, lined up by the atoms' potentials in each slab's middle, and followed to the interface along any field there.", "check_against_measurements": {"summary": "The barriers were compared with published measurements on 249 pairs, whatever face was measured and with a pair's two barriers related by its measured gap, and were 0.45 eV off for electrons and 0.53 for holes (root mean square), with the largest misses on wide gaps. Their differences between two substrates under one metal beat predicting none, though for electrons only narrowly without the gaps of over 5 eV, but those between two metals on one substrate didn't: they were 0.44 eV off against 0.38, though 70% of those measured at 0.2 eV or more had the right sign. The works were compared with those of 62 pairs, mostly from liquid drops on ceramics or glass and then raised by 28% (the median by which the solid metals' calculated surface energies exceed their liquids' measured surface tensions), and were 0.76 J/m² too high on average, most of all on nitrides, SiC and diamond, and their differences were worse than predicting none (1.04 against 0.54 J/m²). The dipole is unchecked. Where two metals' barriers were calculated to differ by 0.65 eV or more, the measured difference was typically a third of that, so a ranking of metals is the calculation's, and may not hold in real contacts. The 25 electron barriers that were calculated at 0.6 eV or less, with 1.5 eV or more for holes, were 0.5 eV too low on average. About a fifth of the library was added after this comparison: most of its magnets, ordered alloys and semimetals, every crystal of over 24 atoms, and those with Pr, Nd or a noble gas. Eleven electron barriers with those metals, seven of them Cr's, were then 0.77 eV off, or 0.43 without Cr on BN, which was 2.2 eV too low. Three more were stopped unfinished.", "properties": {"electron barrier": {"bar": "missed, with an error in a change of substrate of 0.63 eV, against a bar of 0.40 and 1.31 for predicting no change", "least_change_taken_as_resolved": "0.65 eV"}, "hole barrier": {"bar": "missed, with an error in a change of substrate of 0.80 eV, against a bar of 0.40 and 1.71 for predicting no change", "least_change_taken_as_resolved": "0.8 eV"}}, "failed": {"a barrier's change between two metals on one substrate": "an error of 0.44 eV, against a bar of 0.40 and 0.38 for predicting no change", "work of separation": "an error in a change of 1.04 J/m², against a bar of 0.45 and 0.54 for predicting no change"}}, "known_limit": "Against measurements of liquid metals on crystals with a gap, this method's works of separation did worse than predicting no change. They are those of ideal, clean faces, and can be many times the measured ones, above all on diamond, SiC and nitrides.", "warnings": ["Only those faces of Zn₃P₂ that have small cells were tried, so it may have one of lower energy.", "Nothing tests how far the two crystals would react in time, or whether this interface could be grown. Other faces, endings or oxygen contents can give very different values."], "caution": "Some of these results are doubtful; see the notes after them.", "substrate": {"formula": "Zn3P2", "space_group": "P4_2/nmc", "lattice_lengths_A": [7.996, 7.996, 11.306], "face": "(100)", "cells_in_the_ending": 1, "outer_planes_before_relaxing": "Zn₄P₄, Zn₂ at 0.5 Å, Zn₆P₄ at 2.3 Å", "on_the_relaxed_bare_face": "each element's outermost atom lies at a depth of 0.0 Å for P and 0.2 Å for Zn", "hse06_gap_eV": 1.17, "r2scan_rvv10_gap_without_spin_orbit_coupling_eV": 0.67, "spin_orbit_coupling_included": true, "bare_ionisation_energy_eV": 5.2, "bare_electron_affinity_eV": 4.03}, "film": {"formula": "Ti2GaC", "space_group": "P6_3/mmc", "lattice_lengths_A": [3.064, 3.064, 13.316], "face": "(0001)", "cells_in_the_ending": 1, "outer_planes_before_relaxing": "Ti, C at 1.1 Å, Ti at 2.3 Å", "on_the_relaxed_bare_face": "each element's outermost atom lies at a depth of 0.0 Å for Ti, 1.1 Å for C and 4.4 Å for Ga", "note": "The lattice lengths are the unstrained crystal's, and the bare levels the strained film's.", "bare_work_function_eV": 4.82}, "fit": "11 cells of Ti₂GaC(0001) on 1 of Zn₃P₂(100), with [5-4-10] along [010], in 90.4 Å² and 208 atoms; the film is strained by +3.8% and −2.6% in the plane and −0.1% along its normal", "values": {"electron_barrier_eV": 0.76, "hole_barrier_eV": 0.41, "work_of_separation_J_per_m2": 3.61, "shortest_distance_across_A": 2.47, "interface_dipole_eV": 0.02}, "standard_errors": {"work_of_separation_J_per_m2": 0.04, "electron_barrier_eV": 0.17, "hole_barrier_eV": 0.17, "interface_dipole_eV": 0.21, "shortest_distance_across_A": 0.02}, "definitions": {"electron_barrier_eV": "The substrate's conduction edge less the Fermi level.", "hole_barrier_eV": "The Fermi level less the substrate's valence edge.", "work_of_separation_J_per_m2": "The energy to part the interface into two relaxed slabs, with the film still strained.", "shortest_distance_across_A": "The shortest distance between an atom of the substrate and one of the film.", "interface_dipole_eV": "How far joining raises the film's levels against the substrate's, from where a common vacuum level puts them.", "standard_errors": "Rough allowances for tied endings, a field in a slab, charge in r²SCAN's bands or a semimetal's gap on the k-mesh. They aren't statistical, and leave out the method's own error."}, "search": ["the learned potential PET-MAD, with D3's dispersion, relaxed 96 placings of 6 pairs of endings, and has a work of separation of 3.73 J/m² for this one", "Zn₃P₂ ends, before relaxing and in one cell of its face, in Zn₄P₄, Zn₂ at 0.5 Å, Zn₆P₄ at 2.3 Å", "Ti₂GaC ends, before relaxing and in one cell of its face, in Ti, C at 1.1 Å, Ti at 2.3 Å"], "other_endings": ["in the same DFT with Zn₃P₂ ending in Zn₆P₄, Zn₄P₄ at 1.9 Å, Zn₂ at 2.3 Å, which ranks 0.08 J/m² behind: electron barrier 0.42 eV, hole barrier 0.76 eV, dipole +0.44 eV and work of separation 3.53 J/m², with a bare ionisation energy of 5.14 eV for Zn₃P₂ and Ti–P nearest across (its joined cell's furthest atom, of Zn, moved 1.03 Å)", "in the same DFT with Zn₃P₂ ending in Zn₃P₂, Zn₆P₄ at 2.0 Å (the cut goes through a plane of Zn₆P₄, and leaves it partly filled, with Zn₃P₂), which ranks 0.49 J/m² behind: electron barrier 0.98 eV, hole barrier 0.19 eV, dipole −0.36 eV and work of separation 3.08 J/m², with a bare ionisation energy of 5.37 eV for Zn₃P₂ and Ti–P nearest across (its joined cell's furthest atom, of P, moved 2.07 Å; less sure, for charge in r²SCAN's own bands and a rearranged joined cell)", "another pair of endings ties with the first, in this ranking or in the potential's alone, so its values could have come first"], "bonding": "shortest distance across 2.47 Å (Ti–P, the film's atom first); contacts within 1.17 times their covalent radii and 0.7 Å of both atoms' shortest: Ti–P 13.3 per nm² at 2.47–3.07 Å, Ti–Zn 21.0 per nm² at 2.64–3.19 Å", "structure": {"cell_A": [[7.996, 0.0, 0.0], [0.0, 11.306, 0.0], [0.0, 0.0, 50.4]], "symbols": "Zn Zn Zn Zn Zn Zn P P P P Zn Zn P P Zn Zn P P Zn Zn Zn Zn Zn Zn Zn Zn P P P P Zn Zn P P Zn Zn P P Zn Zn Zn Zn Zn Zn Zn Zn P P P P Zn Zn P P Zn Zn P P Zn Zn Zn Zn Zn Zn Zn Zn P P P P Zn Zn P P Zn Zn P P Zn Zn Zn Zn Zn Zn Zn Zn P P P P Zn Zn P P Zn Zn P P Zn Zn Zn Zn Zn Zn Zn Zn P P P P Zn Zn P P Zn Zn P P Zn Zn Ga Ti C Ti Ga Ti C Ti Ga Ti C Ti Ga Ti C Ti Ga Ti C Ti Ga Ti C Ti Ga Ti C Ti Ga Ti C Ti Ga Ti C Ti Ga Ti C Ti Ga Ti C Ti Ga Ti C Ti Ga Ti C Ti Ga Ti C Ti Ga Ti C Ti Ga Ti C Ti Ga Ti C Ti Ga Ti C Ti Ga Ti C Ti Ga Ti C Ti Ga Ti C Ti Ga Ti C Ti", "substrate_atoms": 120, "positions_from_the_learned_potential_A": [[2.53, 4.13, 8.35], [5.47, 4.11, 8.35], [6.01, 7.54, 8.08], [1.99, 7.54, 8.08], [6.55, 1.63, 8.41], [1.49, 1.64, 8.39], [0.0, 3.18, 7.6], [8.0, 8.48, 7.65], [4.0, 8.45, 7.67], [3.99, 2.56, 7.55], [0.0, 10.11, 9.26], [3.99, 10.13, 9.19], [2.01, 5.75, 9.84], [5.99, 5.75, 9.84], [0.01, 4.2, 9.8], [4.01, 1.66, 9.77], [2.01, 11.27, 9.85], [5.98, 11.27, 9.85], [0.0, 7.16, 9.86], [4.0, 7.2, 9.91], [1.73, 1.33, 11.83], [6.27, 1.33, 11.83], [6.0, 9.63, 11.86], [2.0, 9.63, 11.86], [5.7, 4.45, 11.82], [2.3, 4.46, 11.82], [4.0, 2.83, 11.78], [4.0, 8.49, 11.85], [0.0, 8.5, 11.8], [8.0, 2.92, 11.77], [4.0, 6.86, 13.54], [0.0, 6.96, 13.54], [2.03, 0.0, 13.77], [5.97, 0.0, 13.77], [4.0, 1.66, 13.77], [0.0, 4.0, 13.82], [1.97, 5.65, 13.83], [6.03, 5.65, 13.83], [4.0, 10.0, 14.06], [0.0, 10.1, 14.06], [2.26, 4.35, 15.8], [5.74, 4.35, 15.8], [6.02, 7.31, 15.8], [1.97, 7.31, 15.8], [6.26, 1.21, 15.8], [1.74, 1.21, 15.8], [0.0, 2.79, 15.8], [0.0, 8.52, 15.8], [4.0, 8.43, 15.8], [4.0, 2.77, 15.8], [0.0, 10.1, 17.54], [4.0, 10.0, 17.54], [1.97, 5.65, 17.77], [6.03, 5.65, 17.77], [0.0, 4.0, 17.77], [4.0, 1.66, 17.82], [2.03, 0.0, 17.83], [5.97, 0.0, 17.83], [0.0, 6.96, 18.06], [4.0, 6.86, 18.06], [1.74, 1.31, 19.8], [6.26, 1.31, 19.8], [5.97, 9.65, 19.8], [2.02, 9.65, 19.8], [5.74, 4.45, 19.8], [2.26, 4.45, 19.8], [4.0, 2.86, 19.8], [4.0, 8.44, 19.8], [0.0, 8.53, 19.8], [0.0, 2.88, 19.8], [4.0, 6.86, 21.53], [0.0, 6.96, 21.54], [2.03, 0.0, 21.76], [5.97, 0.0, 21.76], [4.0, 1.66, 21.77], [0.0, 4.0, 21.82], [1.97, 5.65, 21.83], [6.03, 5.65, 21.83], [4.0, 10.0, 22.05], [0.0, 10.1, 22.06], [2.26, 4.35, 23.79], [5.74, 4.35, 23.79], [6.02, 7.31, 23.79], [1.97, 7.31, 23.79], [6.26, 1.21, 23.79], [1.74, 1.21, 23.79], [0.0, 2.79, 23.79], [0.0, 8.52, 23.79], [4.0, 8.43, 23.79], [4.0, 2.77, 23.79], [0.08, 9.98, 25.64], [3.95, 9.94, 25.61], [1.95, 5.75, 25.74], [5.96, 5.68, 25.78], [0.07, 4.13, 25.65], [3.81, 1.59, 25.78], [2.04, 11.25, 25.76], [6.01, 11.25, 25.87], [7.92, 6.96, 26.06], [3.98, 6.98, 26.07], [1.37, 0.96, 27.71], [6.15, 1.46, 27.68], [5.99, 9.47, 27.49], [1.99, 8.93, 29.49], [5.86, 4.31, 27.75], [2.3, 4.48, 27.71], [3.98, 2.88, 27.66], [3.85, 8.6, 27.87], [0.14, 8.5, 27.81], [0.07, 2.92, 27.59], [4.42, 7.17, 29.65], [0.11, 6.78, 29.6], [1.47, 0.18, 29.94], [6.07, 1.07, 30.0], [3.55, 2.08, 29.76], [0.52, 3.34, 29.78], [2.35, 5.37, 29.92], [6.09, 5.36, 29.86], [4.46, 10.24, 29.74], [7.14, 9.47, 29.8], [5.67, 4.29, 42.85], [4.48, 5.65, 40.72], [4.0, 3.94, 39.58], [5.7, 4.28, 38.44], [4.52, 5.64, 36.29], [5.69, 4.27, 34.12], [4.0, 3.94, 32.96], [4.44, 5.65, 31.81], [7.85, 6.35, 42.85], [6.66, 7.71, 40.72], [6.18, 5.99, 39.58], [7.88, 6.34, 38.44], [6.7, 7.7, 36.29], [7.88, 6.35, 34.13], [6.16, 5.99, 33.02], [6.62, 7.68, 31.85], [2.76, 5.32, 42.85], [1.57, 6.68, 40.72], [1.09, 4.96, 39.58], [2.79, 5.31, 38.44], [1.61, 6.67, 36.29], [2.8, 5.31, 34.13], [1.09, 4.99, 33.0], [1.6, 6.72, 31.86], [7.12, 9.43, 42.85], [5.93, 10.79, 40.72], [5.45, 9.08, 39.58], [7.15, 9.42, 38.44], [5.97, 10.78, 36.29], [7.16, 9.41, 34.13], [5.45, 9.06, 33.02], [5.93, 10.76, 31.87], [2.03, 8.4, 42.85], [0.84, 9.76, 40.72], [0.36, 8.05, 39.58], [2.07, 8.39, 38.44], [0.88, 9.75, 36.29], [2.05, 8.4, 34.14], [0.34, 8.06, 32.99], [0.86, 9.78, 31.85], [4.94, 7.38, 42.85], [3.75, 8.73, 40.72], [3.27, 7.02, 39.58], [4.97, 7.36, 38.44], [3.79, 8.73, 36.29], [4.97, 7.35, 34.14], [3.27, 7.02, 33.01], [3.75, 8.74, 31.91], [6.39, 1.21, 42.85], [5.2, 2.57, 40.72], [4.73, 0.85, 39.58], [6.43, 1.2, 38.44], [5.24, 2.56, 36.29], [6.44, 1.21, 34.12], [4.73, 0.86, 33.02], [5.22, 2.53, 31.85], [1.31, 0.18, 42.85], [0.12, 1.54, 40.72], [7.63, 11.13, 39.58], [1.34, 0.17, 38.44], [0.16, 1.53, 36.29], [1.34, 0.18, 34.12], [7.64, 11.13, 32.98], [0.11, 1.5, 31.78], [4.21, 10.46, 42.85], [3.02, 0.51, 40.72], [2.55, 10.1, 39.58], [4.25, 10.45, 38.44], [3.06, 0.5, 36.29], [4.25, 10.45, 34.15], [2.55, 10.11, 33.0], [3.04, 0.5, 31.85], [0.58, 3.27, 42.85], [7.39, 4.62, 40.72], [6.91, 2.91, 39.58], [0.61, 3.25, 38.44], [7.42, 4.62, 36.29], [0.61, 3.25, 34.11], [6.91, 2.91, 32.96], [7.38, 4.66, 31.87], [3.49, 2.24, 42.85], [2.3, 3.59, 40.72], [1.82, 1.88, 39.58], [3.52, 2.23, 38.44], [2.34, 3.59, 36.29], [3.51, 2.24, 34.12], [1.81, 1.88, 32.96], [2.29, 3.62, 31.84]], "relaxed_positions_A": [[2.53, 4.13, 8.35], [5.47, 4.11, 8.35], [6.01, 7.54, 8.08], [1.99, 7.54, 8.08], [6.55, 1.63, 8.41], [1.49, 1.64, 8.39], [0.0, 3.18, 7.6], [8.0, 8.48, 7.65], [4.0, 8.45, 7.67], [3.99, 2.56, 7.55], [0.0, 10.11, 9.26], [3.99, 10.13, 9.19], [2.01, 5.75, 9.84], [5.99, 5.75, 9.84], [0.01, 4.2, 9.8], [4.01, 1.66, 9.77], [2.01, 11.27, 9.85], [5.98, 11.27, 9.85], [0.0, 7.16, 9.86], [4.0, 7.2, 9.91], [1.73, 1.33, 11.83], [6.27, 1.33, 11.83], [6.0, 9.63, 11.86], [2.0, 9.63, 11.86], [5.7, 4.45, 11.82], [2.3, 4.46, 11.82], [4.0, 2.83, 11.78], [4.0, 8.49, 11.85], [0.0, 8.5, 11.8], [8.0, 2.92, 11.77], [4.0, 6.86, 13.54], [0.0, 6.96, 13.54], [2.03, 0.0, 13.77], [5.97, 0.0, 13.77], [4.0, 1.66, 13.77], [0.0, 4.0, 13.82], [1.97, 5.65, 13.83], [6.03, 5.65, 13.83], [4.0, 10.0, 14.06], [0.0, 10.1, 14.06], [2.26, 4.35, 15.8], [5.74, 4.35, 15.8], [6.02, 7.31, 15.8], [1.97, 7.31, 15.8], [6.26, 1.21, 15.8], [1.74, 1.21, 15.8], [0.0, 2.79, 15.8], [0.0, 8.52, 15.8], [4.0, 8.43, 15.8], [4.0, 2.77, 15.8], [0.0, 10.1, 17.54], [4.0, 10.0, 17.54], [1.97, 5.65, 17.77], [6.03, 5.65, 17.77], [0.0, 4.0, 17.77], [4.0, 1.66, 17.82], [2.03, 0.0, 17.83], [5.97, 0.0, 17.83], [0.0, 6.96, 18.06], [4.0, 6.86, 18.06], [1.74, 1.31, 19.8], [6.26, 1.31, 19.8], [5.97, 9.65, 19.8], [2.02, 9.65, 19.8], [5.74, 4.45, 19.8], [2.26, 4.45, 19.8], [4.0, 2.86, 19.8], [4.0, 8.44, 19.8], [0.0, 8.53, 19.8], [0.0, 2.88, 19.8], [4.0, 6.86, 21.53], [0.0, 6.96, 21.54], [2.03, 0.0, 21.76], [5.97, 0.0, 21.76], [4.0, 1.66, 21.77], [0.0, 4.0, 21.82], [1.97, 5.65, 21.83], [6.03, 5.65, 21.83], [4.0, 10.0, 22.05], [0.0, 10.1, 22.06], [2.26, 4.35, 23.79], [5.74, 4.35, 23.79], [6.02, 7.31, 23.79], [1.97, 7.31, 23.79], [6.26, 1.21, 23.79], [1.74, 1.21, 23.79], [0.0, 2.79, 23.79], [0.0, 8.52, 23.79], [4.0, 8.43, 23.79], [4.0, 2.77, 23.79], [0.08, 9.99, 25.63], [3.94, 9.94, 25.61], [1.98, 5.73, 25.76], [5.97, 5.66, 25.8], [0.07, 4.12, 25.66], [3.84, 1.59, 25.77], [2.03, 11.26, 25.76], [6.0, 11.25, 25.86], [7.94, 6.94, 26.04], [3.99, 6.97, 26.06], [1.42, 0.97, 27.74], [6.16, 1.45, 27.7], [6.01, 9.42, 27.46], [2.01, 8.88, 29.53], [5.87, 4.31, 27.78], [2.29, 4.47, 27.74], [3.99, 2.86, 27.68], [3.86, 8.59, 27.86], [0.16, 8.49, 27.8], [0.09, 2.9, 27.6], [4.35, 7.17, 29.69], [0.13, 6.83, 29.62], [1.49, 0.16, 29.97], [6.16, 1.05, 30.04], [3.52, 2.02, 29.76], [0.41, 3.37, 29.81], [2.36, 5.35, 29.97], [6.12, 5.38, 29.91], [4.5, 10.14, 29.76], [7.21, 9.54, 29.81], [5.67, 4.28, 42.9], [4.48, 5.64, 40.78], [4.0, 3.93, 39.63], [5.7, 4.27, 38.49], [4.52, 5.63, 36.34], [5.67, 4.28, 34.15], [3.98, 3.93, 32.98], [4.44, 5.65, 31.85], [7.85, 6.34, 42.9], [6.66, 7.69, 40.78], [6.18, 5.98, 39.63], [7.88, 6.32, 38.49], [6.7, 7.69, 36.34], [7.87, 6.34, 34.16], [6.15, 5.99, 33.05], [6.61, 7.69, 31.88], [2.76, 5.31, 42.9], [1.57, 6.67, 40.78], [1.09, 4.95, 39.63], [2.79, 5.3, 38.49], [1.61, 6.66, 36.34], [2.78, 5.3, 34.17], [1.09, 4.98, 33.03], [1.58, 6.72, 31.89], [7.12, 9.42, 42.9], [5.93, 10.78, 40.78], [5.45, 9.06, 39.63], [7.16, 9.41, 38.49], [5.97, 10.77, 36.34], [7.15, 9.41, 34.17], [5.43, 9.05, 33.06], [5.92, 10.75, 31.91], [2.03, 8.39, 42.9], [0.84, 9.75, 40.78], [0.37, 8.04, 39.63], [2.07, 8.38, 38.49], [0.88, 9.74, 36.34], [2.04, 8.39, 34.19], [0.33, 8.05, 33.03], [0.87, 9.74, 31.89], [4.94, 7.36, 42.9], [3.75, 8.72, 40.78], [3.27, 7.01, 39.63], [4.97, 7.35, 38.49], [3.79, 8.71, 36.34], [4.97, 7.34, 34.18], [3.25, 7.02, 33.06], [3.73, 8.72, 31.96], [6.39, 1.2, 42.9], [5.21, 2.56, 40.78], [4.73, 0.84, 39.63], [6.43, 1.19, 38.49], [5.24, 2.55, 36.34], [6.44, 1.19, 34.16], [4.73, 0.85, 33.05], [5.19, 2.51, 31.87], [1.31, 0.17, 42.9], [0.12, 1.53, 40.78], [7.63, 11.12, 39.63], [1.34, 0.16, 38.49], [0.16, 1.52, 36.34], [1.33, 0.17, 34.17], [7.63, 11.12, 33.02], [0.09, 1.5, 31.83], [4.21, 10.45, 42.9], [3.02, 0.5, 40.78], [2.55, 10.09, 39.63], [4.25, 10.44, 38.49], [3.06, 0.49, 36.34], [4.24, 10.45, 34.19], [2.54, 10.11, 33.05], [3.01, 0.51, 31.9], [0.58, 3.25, 42.9], [7.39, 4.61, 40.78], [6.91, 2.9, 39.63], [0.61, 3.24, 38.49], [7.43, 4.6, 36.34], [0.6, 3.24, 34.15], [6.89, 2.9, 33.0], [7.37, 4.63, 31.92], [3.49, 2.23, 42.9], [2.3, 3.58, 40.78], [1.82, 1.87, 39.63], [3.52, 2.21, 38.49], [2.34, 3.58, 36.34], [3.51, 2.23, 34.16], [1.8, 1.87, 33.01], [2.27, 3.61, 31.87]], "largest_force_eV_per_A": 0.037}, "notes_on_the_results": {"warnings": ["The joined cell has rearranged, moving an atom of Zn in Zn₃P₂ by 1.9 Å, and another search could end elsewhere."]}, "run_times": ["structure search with the learned potential PET-MAD and D3 (208 atoms): 1,088 s on 16 vCPUs (AMD EPYC).", "r²SCAN+rVV10 potentials and edges of a bulk crystal in our DFT code (40 atoms): 21 s on 16 vCPUs (AMD EPYC).", "HSE06 band edges of a bulk crystal in our DFT code (40 atoms): 12 s on 60 vCPUs (AMD EPYC).", "r²SCAN+rVV10 relaxation of a slab in our DFT code, 7 runs (88 to 208 atoms): 70 to 1,390 s each on 16 vCPUs (AMD EPYC, Intel Xeon).", "r²SCAN+rVV10 single point of a slab in our DFT code, 3 runs (208 atoms): 457 to 499 s each on 60 vCPUs (Intel Xeon).", "r²SCAN+rVV10 single point of a slab in our DFT code, 4 runs (88 to 120 atoms): 140 to 203 s each on 16 vCPUs (AMD EPYC, Intel Xeon)."]}